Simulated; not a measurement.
{"material": "Fd-3m Si(100) on I4/mmm Na₂HgO₂(001)", "family": "junctions of semiconductors and insulators", "design": {"substrate": "Na2HgO2", "film": "Si", "fit": 1}, "method": "One abrupt interface between two stoichiometric slabs in vacuum, at 0 K, with the film strained to the substrate. Indices are on the axes of each space group's standard setting. Each crystal was relaxed beforehand in r²SCAN+rVV10 in VASP. The learned potential PET-MAD ranked its faces and endings, and with D3 chose the arrangement, and but for magnetic metals and some other magnets set the film's thinning and inner displacements and each slab's far face, which DFT holds as they are. r²SCAN+rVV10 in our DFT code (PAW, 480 eV, dipole correction) relaxed up to 6 Å on each side of the interface, and the same atoms of each slab alone, for up to three pairs of endings. The values are those of the pair with the highest work of separation less the cost of its two cuts, which is the potential's less what the bare slabs gain in DFT. Band edges are those of the unstrained bulk crystals in HSE06, plus any spin–orbit shift from r²SCAN in VASP, lined up by the atoms' potentials in each slab's middle, and followed to the interface along any field there.", "check_against_measurements": {"summary": "The valence offsets were compared with published measurements on 103 pairs, whatever face was measured, and the conduction offsets on 40, many of them derived from measured gaps. They were 0.91 and 0.93 eV off (root mean square). Half of the valence offsets were within 0.38 eV, but 19 missed by over 1 eV, and the worst by 3.9 eV. Sorted afterwards, those with a face that is said to be made neutral by a partly filled plane, or with a warning of a field, did no better than predicting no change, and those with a gap of over 6 eV were about 1.2 eV off. The work and the dipole are unchecked. About a fifth of the library was added after this comparison: most of its magnets, ordered alloys and semimetals, every crystal of over 24 atoms, and those with Pr, Nd or a noble gas.", "properties": {"valence offset": {"bar": "missed, with a mean error in a change of 0.92 eV, against a bar of 0.35 and 1.76 for predicting no change", "least_change_taken_as_resolved": "0.95 eV"}, "conduction offset": {"bar": "missed, with a mean error in a change of 0.70 eV, against a bar of 0.35 and 1.42 for predicting no change", "least_change_taken_as_resolved": "0.95 eV"}}}, "known_limit": "Our DFT code often warns that a k-mesh, which is shifted off Γ, lacks the crystal's symmetry. For 107 bulk crystals with that warning, the HSE06 gaps were within 0.1 eV of VASP's. Its effect on the slabs is untested.", "warnings": ["Nothing tests how far the two crystals would react in time, or whether this interface could be grown. Other faces, endings or oxygen contents can give very different values."], "caution": "Some of these results are doubtful; see the notes after them.", "substrate": {"formula": "Na2HgO2", "space_group": "I4/mmm", "lattice_lengths_A": [3.349, 3.349, 13.312], "face": "(001)", "cells_in_the_ending": 1, "outer_planes_before_relaxing": "Na, O at 0.4 Å, Hg at 2.4 Å", "on_the_relaxed_bare_face": "each element's outermost atom lies at a depth of 0.0 Å for Na, 0.3 Å for O and 2.3 Å for Hg", "hse06_gap_eV": 2.79, "r2scan_rvv10_gap_without_spin_orbit_coupling_eV": 1.97, "spin_orbit_coupling_included": true, "bare_ionisation_energy_eV": 4.47, "bare_electron_affinity_eV": 1.68}, "film": {"formula": "Si", "space_group": "Fd-3m", "lattice_lengths_A": [5.431, 5.431, 5.431], "face": "(100)", "cells_in_the_ending": 1, "outer_planes_before_relaxing": "Si, Si at 1.4 Å, Si at 2.7 Å", "note": "The lattice lengths are the unstrained crystal's, and the bare levels the strained film's.", "hse06_gap_eV": 1.12, "r2scan_rvv10_gap_without_spin_orbit_coupling_eV": 0.72, "spin_orbit_coupling_included": false, "bare_ionisation_energy_eV": 5.24, "bare_electron_affinity_eV": 4.13}, "fit": "4 cells of Si(100) on 5 of Na₂HgO₂(001), with [01-1] along [2-10], in 56.1 Å² and 151 atoms; the film is strained by −2.5% and −2.5% in the plane and +2.2% along its normal", "values": {"valence_offset_eV": 1.28, "conduction_offset_eV": -0.39, "work_of_separation_J_per_m2": 1.27, "shortest_distance_across_A": 1.6, "interface_dipole_eV": 2.05, "alignment": "straddling (type I), with the lower conduction edge in Si and the higher valence edge in Si"}, "standard_errors": {}, "definitions": {"valence_offset_eV": "The film's valence edge less the substrate's.", "conduction_offset_eV": "The film's conduction edge less the substrate's.", "work_of_separation_J_per_m2": "The energy to part the interface into two relaxed slabs, with the film still strained.", "shortest_distance_across_A": "The shortest distance between an atom of the substrate and one of the film.", "interface_dipole_eV": "How far joining raises the film's levels against the substrate's, from where a common vacuum level puts them."}, "search": ["the learned potential PET-MAD, with D3's dispersion, relaxed 32 placings, and has a work of separation of 1.45 J/m² for this one", "Na₂HgO₂ ends, before relaxing and in one cell of its face, in Na, O at 0.4 Å, Hg at 2.4 Å", "Si ends, before relaxing and in one cell of its face, in Si, Si at 1.4 Å, Si at 2.7 Å", "the far face of Si, away from the interface, is capped with hydrogen, which the count of atoms includes"], "other_endings": [], "bonding": "shortest distance across 1.60 Å (Si–O, the film's atom first); contacts within 1.17 times their covalent radii and 0.7 Å of both atoms' shortest: Si–O 3.6 per nm² at 1.60–1.61 Å, Si–Na 1.8 per nm² at 2.91 Å", "structure": {"cell_A": [[3.349, 6.698, 0.0], [-6.698, 3.349, 0.0], [0.0, 0.0, 57.6]], "symbols": "Na O Hg O Na Na O Hg O Na Na O Hg O Na Na O Hg O Na Na O Hg O Na Na O Hg O Na Na O Hg O Na Na O Hg O Na Na O Hg O Na Na O Hg O Na Na O Hg O Na Na O Hg O Na Na O Hg O Na Na O Hg O Na Na O Hg O Na Si Si Si Si Si Si Si Si Si Si Si Si Si Si Si Si Si H H Si Si Si Si Si Si Si Si Si Si Si Si Si Si Si Si Si H H Si Si Si Si Si Si Si Si Si Si Si Si Si Si Si Si Si H H Si Si Si Si Si Si Si Si Si Si Si Si Si Si Si Si Si H H", "substrate_atoms": 75, "positions_from_the_learned_potential_A": [[-1.67, 5.02, 6.64], [0.01, 6.7, 6.95], [-3.34, 3.35, 8.95], [-3.35, 3.35, 10.93], [-1.67, 5.02, 11.29], [-3.35, 3.35, 13.22], [-1.67, 5.02, 13.59], [-1.67, 5.02, 15.58], [-1.67, 5.02, 17.58], [-3.35, 3.35, 17.95], [-1.67, 5.02, 19.9], [0.01, 6.63, 20.21], [-3.35, 3.03, 22.27], [-3.92, 3.69, 25.86], [-1.65, 4.99, 24.99], [-1.67, 8.37, 6.64], [-3.34, 3.35, 6.95], [-3.34, 6.7, 8.95], [-3.35, 6.7, 10.93], [-1.67, 8.37, 11.29], [-3.35, 6.7, 13.22], [-1.67, 8.37, 13.59], [-1.67, 8.37, 15.58], [-1.67, 8.37, 17.58], [-3.35, 6.7, 17.95], [-1.69, 8.38, 19.86], [-3.35, 3.42, 20.23], [-3.25, 6.61, 22.31], [-3.21, 6.58, 24.31], [-1.8, 8.54, 24.87], [-5.02, 5.02, 6.64], [-3.34, 6.7, 6.95], [-6.69, 3.35, 8.95], [3.35, 6.7, 10.93], [-5.02, 5.02, 11.29], [-6.7, 3.35, 13.22], [-5.02, 5.02, 13.59], [-5.02, 5.02, 15.58], [-5.02, 5.02, 17.58], [-6.7, 3.35, 17.95], [-5.02, 5.04, 19.92], [-3.33, 6.71, 20.33], [3.34, 6.68, 22.2], [3.32, 6.65, 24.18], [-5.23, 5.13, 24.76], [1.68, 5.02, 6.64], [-6.69, 3.35, 6.95], [0.01, 3.35, 8.95], [-0.0, 3.35, 10.93], [1.67, 5.02, 11.29], [0.0, 3.35, 13.22], [1.67, 5.02, 13.59], [1.67, 5.02, 15.58], [1.67, 5.02, 17.58], [0.0, 3.35, 17.95], [1.67, 5.01, 19.91], [-6.7, 3.35, 20.22], [-0.08, 3.42, 22.23], [-0.12, 3.44, 24.22], [1.79, 4.86, 24.72], [-1.67, 1.67, 6.64], [0.01, 3.35, 6.95], [0.01, 6.7, 8.95], [-0.0, 6.7, 10.93], [-1.67, 1.67, 11.29], [0.0, 6.7, 13.22], [-1.67, 1.67, 13.59], [-1.67, 1.67, 15.58], [-1.67, 1.67, 17.58], [0.0, 6.7, 17.95], [-1.66, 1.67, 19.85], [-0.01, 3.34, 20.25], [-0.01, 7.02, 22.26], [0.49, 6.24, 25.92], [-1.59, 1.42, 24.87], [0.93, 6.14, 49.57], [-0.9, 6.67, 48.25], [-1.73, 5.0, 46.87], [-0.04, 4.18, 45.49], [0.79, 5.86, 44.1], [-0.88, 6.69, 42.71], [-1.72, 5.02, 41.33], [-0.05, 4.18, 39.94], [0.79, 5.86, 38.55], [-0.88, 6.69, 37.16], [-1.72, 5.02, 35.77], [-0.05, 4.18, 34.39], [0.79, 5.86, 33.0], [-0.89, 6.7, 31.66], [-1.72, 5.05, 30.25], [-0.07, 4.27, 28.79], [0.22, 6.25, 27.48], [1.58, 7.46, 49.76], [0.7, 5.67, 50.96], [-0.75, 2.79, 49.57], [-2.57, 3.33, 48.25], [-0.06, 8.35, 46.87], [1.63, 7.53, 45.49], [-0.88, 2.51, 44.1], [-2.56, 3.35, 42.71], [-0.05, 8.37, 41.33], [1.63, 7.53, 39.94], [-0.88, 2.51, 38.55], [-2.56, 3.35, 37.16], [-0.05, 8.37, 35.77], [1.63, 7.53, 34.39], [-0.88, 2.51, 33.0], [-2.54, 3.37, 31.65], [-0.03, 8.37, 30.33], [-1.76, 0.91, 28.84], [-1.28, 2.76, 27.54], [-0.09, 4.11, 49.76], [-0.97, 2.32, 50.96], [-2.42, 7.81, 49.57], [2.45, 5.0, 48.25], [1.62, 3.32, 46.87], [-3.39, 5.86, 45.49], [-2.56, 7.53, 44.1], [2.47, 5.02, 42.71], [1.63, 3.35, 41.33], [-3.4, 5.86, 39.94], [-2.56, 7.53, 38.55], [2.47, 5.02, 37.16], [1.63, 3.35, 35.77], [-3.4, 5.86, 34.39], [-2.56, 7.53, 33.0], [2.48, 5.01, 31.56], [1.62, 3.34, 30.13], [-3.46, 5.66, 28.76], [-1.94, 7.15, 27.98], [-1.77, 9.13, 49.76], [-2.65, 7.35, 50.96], [-4.1, 4.46, 49.57], [0.77, 1.65, 48.25], [3.29, 6.67, 46.87], [-1.72, 9.21, 45.49], [-4.23, 4.18, 44.1], [0.79, 1.67, 42.71], [3.3, 6.69, 41.33], [-1.72, 9.21, 39.94], [-4.23, 4.18, 38.55], [0.79, 1.67, 37.16], [3.3, 6.69, 35.77], [-1.72, 9.21, 34.39], [-4.23, 4.18, 33.0], [0.79, 1.68, 31.58], [3.29, 6.71, 30.16], [-4.99, 2.52, 28.87], [-3.5, 3.66, 27.39], [-3.44, 5.78, 49.76], [-4.32, 4.0, 50.96]], "relaxed_positions_A": [[-1.67, 5.02, 6.64], [0.01, 6.7, 6.95], [-3.34, 3.35, 8.95], [-3.35, 3.35, 10.93], [-1.67, 5.02, 11.29], [-3.35, 3.35, 13.22], [-1.67, 5.02, 13.59], [-1.67, 5.02, 15.58], [-1.67, 5.02, 17.58], [-3.35, 3.35, 17.95], [-1.68, 5.02, 19.91], [0.01, 6.61, 20.26], [-3.32, 2.99, 22.32], [-3.91, 3.68, 25.84], [-1.66, 4.98, 25.03], [-1.67, 8.37, 6.64], [-3.34, 3.35, 6.95], [-3.34, 6.7, 8.95], [-3.35, 6.7, 10.93], [-1.67, 8.37, 11.29], [-3.35, 6.7, 13.22], [-1.67, 8.37, 13.59], [-1.67, 8.37, 15.58], [-1.67, 8.37, 17.58], [-3.35, 6.7, 17.95], [-1.69, 8.37, 19.87], [-3.35, 3.42, 20.29], [-3.26, 6.63, 22.32], [-3.22, 6.6, 24.31], [-1.81, 8.55, 24.95], [-5.02, 5.02, 6.64], [-3.34, 6.7, 6.95], [-6.69, 3.35, 8.95], [3.35, 6.7, 10.93], [-5.02, 5.02, 11.29], [-6.7, 3.35, 13.22], [-5.02, 5.02, 13.59], [-5.02, 5.02, 15.58], [-5.02, 5.02, 17.58], [-6.7, 3.35, 17.95], [-5.01, 5.04, 19.92], [-3.34, 6.71, 20.34], [3.34, 6.68, 22.2], [3.3, 6.65, 24.17], [-5.26, 5.16, 24.83], [1.68, 5.02, 6.64], [-6.69, 3.35, 6.95], [0.01, 3.35, 8.95], [-0.0, 3.35, 10.93], [1.67, 5.02, 11.29], [0.0, 3.35, 13.22], [1.67, 5.02, 13.59], [1.67, 5.02, 15.58], [1.67, 5.02, 17.58], [0.0, 3.35, 17.95], [1.67, 5.0, 19.91], [-6.69, 3.35, 20.23], [-0.07, 3.42, 22.19], [-0.14, 3.46, 24.16], [1.74, 4.88, 24.71], [-1.67, 1.67, 6.64], [0.01, 3.35, 6.95], [0.01, 6.7, 8.95], [-0.0, 6.7, 10.93], [-1.67, 1.67, 11.29], [0.0, 6.7, 13.22], [-1.67, 1.67, 13.59], [-1.67, 1.67, 15.58], [-1.67, 1.67, 17.58], [0.0, 6.7, 17.95], [-1.66, 1.66, 19.86], [-0.0, 3.32, 20.22], [-0.05, 6.99, 22.3], [0.39, 6.28, 25.86], [-1.61, 1.44, 24.87], [0.9, 6.18, 49.56], [-0.93, 6.72, 48.24], [-1.76, 5.04, 46.85], [-0.07, 4.22, 45.47], [0.76, 5.9, 44.09], [-0.91, 6.74, 42.7], [-1.75, 5.06, 41.31], [-0.07, 4.22, 39.92], [0.76, 5.9, 38.53], [-0.91, 6.74, 37.15], [-1.75, 5.06, 35.76], [-0.07, 4.22, 34.37], [0.76, 5.9, 32.98], [-0.92, 6.73, 31.65], [-1.69, 5.09, 30.21], [-0.05, 4.26, 28.75], [0.26, 6.23, 27.46], [1.55, 7.5, 49.74], [0.68, 5.71, 50.95], [-0.78, 2.83, 49.56], [-2.6, 3.37, 48.24], [-0.08, 8.39, 46.85], [1.6, 7.57, 45.47], [-0.91, 2.55, 44.09], [-2.58, 3.39, 42.7], [-0.07, 8.41, 41.31], [1.6, 7.57, 39.92], [-0.91, 2.55, 38.53], [-2.58, 3.39, 37.15], [-0.07, 8.41, 35.76], [1.6, 7.57, 34.37], [-0.91, 2.55, 32.98], [-2.58, 3.41, 31.6], [-0.03, 8.37, 30.29], [-1.75, 0.92, 28.81], [-1.22, 2.73, 27.45], [-0.12, 4.15, 49.74], [-1.0, 2.36, 50.95], [-2.45, 7.85, 49.56], [2.42, 5.04, 48.24], [1.59, 3.37, 46.85], [-3.42, 5.9, 45.47], [-2.58, 7.57, 44.09], [2.44, 5.06, 42.7], [1.6, 3.39, 41.31], [-3.42, 5.9, 39.92], [-2.58, 7.57, 38.53], [2.44, 5.06, 37.15], [1.6, 3.39, 35.76], [-3.42, 5.9, 34.37], [-2.58, 7.57, 32.98], [2.45, 5.04, 31.55], [1.61, 3.36, 30.13], [-3.52, 5.64, 28.72], [-1.85, 7.08, 28.17], [-1.79, 9.17, 49.74], [-2.67, 7.39, 50.95], [-4.12, 4.5, 49.56], [0.75, 1.69, 48.24], [3.27, 6.71, 46.85], [-1.75, 9.25, 45.47], [-4.26, 4.22, 44.09], [0.76, 1.71, 42.7], [3.28, 6.74, 41.31], [-1.75, 9.25, 39.92], [-4.26, 4.22, 38.53], [0.76, 1.71, 37.15], [3.28, 6.74, 35.76], [-1.75, 9.25, 34.37], [-4.26, 4.22, 32.98], [0.76, 1.71, 31.57], [3.28, 6.73, 30.15], [-5.02, 2.56, 28.83], [-3.44, 3.62, 27.36], [-3.47, 5.82, 49.74], [-4.35, 4.04, 50.95]], "largest_force_eV_per_A": 0.069}, "notes_on_the_results": {"warnings": ["The joined cell has rearranged, moving an atom of O in Na₂HgO₂ by 1.7 Å, and another search could end elsewhere.", "The crystals have begun to react or mix, and the values include that. These atoms have lost at least half of their shortest bonds to their own crystal, and are bonded to the other: 2 O of Na₂HgO₂ (from Hg to Si)."]}, "run_times": ["structure search with the learned potential PET-MAD and D3 (151 atoms): 283 s on 16 vCPUs (Intel Xeon).", "r²SCAN+rVV10 potentials and edges of a bulk crystal in our DFT code, 2 runs (2 to 5 atoms): 4 to 5 s each on 16 vCPUs (AMD EPYC, Intel Xeon).", "HSE06 band edges of a bulk crystal in our DFT code, 2 runs (2 to 5 atoms): 6 to 7 s each on 16 vCPUs (AMD EPYC, Intel Xeon).", "r²SCAN+rVV10 relaxation of a slab in our DFT code, 3 runs (75 to 151 atoms): 80 to 243 s each on 16 vCPUs (Intel Xeon).", "r²SCAN+rVV10 single point of a slab in our DFT code, 3 runs (75 to 151 atoms): 102 to 301 s each on 16 vCPUs (Intel Xeon)."]}